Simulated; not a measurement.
{"material": "P-3m1 GeSb₄Te₇(0001) on Pmn2₁ Cu₂CdSiS₄(010)", "family": "junctions of semiconductors and insulators", "design": {"substrate": "Cu2CdSiS4", "film": "GeSb4Te7", "fit": 1}, "method": "Our DFT code. r²SCAN+rVV10 with PAW at 480 eV and a dipole correction, on two stoichiometric slabs that meet at one interface, in vacuum. A metal's slab is about 12 Å thick, and another's about 18 to 22 Å, or less in the densest crystals. The learned potential PET-MAD, with D3, thins the strained film, relaxes each slab's far face, and searches the placings of a few stored endings. It moves a magnetic metal, and some other magnets, only as a whole, and those thin as a usual metal does. For up to three pairs of endings, DFT then relaxes up to 6 Å on each side of the interface, with the rest of the film rigid, and the same atoms of each slab alone. The values are those of the pair with the highest work of separation less the cost of its two cuts, which is the potential's less what the bare slabs gain in DFT. Band edges are the unstrained bulk crystals' in HSE06, plus spin–orbit shifts from r²SCAN in VASP where an element is as heavy as Cu (in a magnet, only with Se, Br, Te or I). They are lined up by the atoms' potentials in each slab's middle, and followed to the interface along any field there. Where a metal's carriers enter r²SCAN's own bands, they are read just behind the relaxed atoms. The crystals were relaxed once beforehand in VASP's r²SCAN+rVV10, and PET-MAD ranked their faces.", "check_against_measurements": {"summary": "The valence offsets were compared with published measurements on 103 pairs, whatever face was measured, and the conduction offsets on 40, many of them derived from measured gaps. They were 0.91 and 0.93 eV off (root mean square). Half of the valence offsets were within 0.38 eV, but 19 missed by over 1 eV, and the worst by 3.9 eV. Sorted afterwards, those with a face that is said to be made neutral by a partly filled plane, or with a warning of a field, did no better than predicting no change, and those with a gap of over 6 eV were about 1.2 eV off. The work and the dipole are unchecked. About a fifth of the library was added after this comparison: most of its magnets, ordered alloys and semimetals, every crystal of over 24 atoms, and those with Pr, Nd or a noble gas.", "properties": {"valence offset": {"bar": "missed, with a mean error in a change of 0.92 eV, against a bar of 0.35 and 1.76 for predicting no change", "least_change_taken_as_resolved": "0.95 eV"}, "conduction offset": {"bar": "missed, with a mean error in a change of 0.70 eV, against a bar of 0.35 and 1.42 for predicting no change", "least_change_taken_as_resolved": "0.95 eV"}}}, "no_result": "The band edges of bulk GeSb₄Te₇ couldn't be calculated, so no DFT was run on the interface. The electrons did not reach self-consistency.", "run_times": ["r²SCAN+rVV10 potentials and edges of a bulk crystal in our DFT code, 2 runs (12 to 16 atoms): 8 to 17 s each on 16 vCPUs (AMD EPYC).", "HSE06 band edges of a bulk crystal in our DFT code, 2 runs (12 to 16 atoms): 22 to 36 s each on 16 vCPUs (AMD EPYC).", "structure search with the learned potential PET-MAD and D3 (200 atoms): 504 s on 16 vCPUs (AMD EPYC)."]}